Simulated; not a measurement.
{"formula": "SiBr2F10", "space_group": "P2_1/c", "property": "effective masses", "method": {"name": "r²SCAN+rVV10 without spin–orbit coupling or phonons, as the bare bands' conductivity masses, averaged over each edge's carriers at 300 K", "program": "The DFT code and BoltzTraP2 26.3.1"}, "notes": ["A carrier's mass is the harmonic mean over directions.", "The distance to the next band is the least at one k-point, among the states within 0.1 eV of the edge.", "Values are capped at 50 mₑ. A heavier mass is only rough, and the interpolation's noise can make it far too light.", "Coordinates of k are in the reciprocal axes of the conventional cell.", "The remaining notes are on the crystal's structure and ground state.", "In a crystal of molecules, the gap in r²SCAN+rVV10 was typically 35 to 45% narrower than by G₀W₀ in our tests."], "caution": "Some of these results are doubtful; see the notes after them.", "structure": {"cell": {"a": 4.937, "b": 12.602, "c": 6.264, "beta": 114.22}, "sites": [["Si", "2a", 0, 0, 0], ["Br", "4e", 0.3321, 0.1343, 0.6738], ["F", "4e", 0.0227, 0.1798, 0.4329], ["F", "4e", -0.0042, 0.0357, 0.7321], ["F", "4e", 0.2564, 0.5978, 0.5266], ["F", "4e", 0.2701, 0.0841, 0.1343], ["F", "4e", 0.4331, 0.714, 0.9036]], "relaxed_in": "r²SCAN+rVV10", "starting_structure": "a guess, made by putting other elements into another crystal's structure, and relaxing or resizing it with learned potentials"}, "values": {"electron_mass_mₑ": 2.6, "electron_masses_by_direction_mₑ": {"along c": 2.3, "along b": 2.6, "normal to the bc plane": 3.1}, "electron_density_of_states_mass_mₑ": 2.5, "effective_density_of_conduction_states_at_300_K_per_cm3": 1e+20, "conduction_bottom_at": "zone-boundary point k = (0.5, 0, 0)", "distance_to_the_next_conduction_band_eV": 0.0, "hole_mass_mₑ": 19, "hole_masses_by_direction_mₑ": {"at 15° from the normal to the bc plane": 10, "at 15° from c": 17, "along b": "over 50"}, "hole_density_of_states_mass_mₑ": 22, "effective_density_of_valence_states_at_300_K_per_cm3": 2.5e+21, "valence_top_at": "near k = (0.04, 0, −0.08)", "distance_to_the_next_valence_band_eV": 0.0}, "ground_state": {"method": "r²SCAN+rVV10", "program": "dft", "energy_above_hull_meV_per_atom": 2, "magnetic_order": "none"}, "notes_on_the_results": {"notes": ["Holes, whose edge lies at a point near k = (0.04, 0, −0.08): 10.3 mₑ at 15° from the normal to the bc plane, 17.2 at 15° from c and 220 along b, with a harmonic mean of 18.7. Their density-of-states mass, with all bands and valleys, is 21.7 mₑ. At the edge's own wavevector, the next band lies 0.01 eV lower. Among the states within 0.1 eV of the edge, that vertical distance falls to zero."], "on_the_method": {"known_error": "We have no test on crystals of molecules or on bands as narrow as its holes', whose masses depend strongly on the functional, and whose real carriers often hop as small polarons."}}, "run_times": {"this_property": ["r²SCAN+rVV10 single point with band energies, 5 runs (26 atoms, 24 k-points): from 15 s (bands at 54 k-points) to 54 s (bands at 320 k-points) on 16 vCPUs, summing to 3.2 min.", "r²SCAN+rVV10 single point with band energies, 2 runs (26 atoms, 24 k-points): 19 s (bands at 1 k-point) and 21 s (bands at 5 k-points) on 4 vCPUs (Intel Xeon).", "BoltzTraP2, band interpolation and Boltzmann transport (26 atoms, 8 bands, 389 irreducible k-points): 13 s on 4 vCPUs (AMD EPYC).", "Together these used 54 vCPU-minutes."]}}